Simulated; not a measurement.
{"subject": "Diffusion of H as an interstitial along the Σ3 (111)[1-10] symmetric tilt boundary of NiAl (CsCl type)", "series": ["Interstitials diffusing along the Σ3 (111)[1-10] symmetric tilt boundary of NiAl (CsCl type), in which the moving element changes", "Diffusion of H as an interstitial along grain boundaries of NiAl (CsCl type), in which the boundary changes"], "method": "Plane-wave PAW r²SCAN, at a cutoff of 510 eV, with no spin–orbit coupling, zero-point energy, tunnelling or entropy. The periodic cell has 128 sites and one defect, 8.1 Å from its images. Its size is fixed, as are the atoms at its second boundary, 13.6 Å away. The perfect crystal's cell has 128 sites, and meshes that are about as dense. A learned potential proposed the defect's forms and the hops between them, some of several atoms at once, within about 4.5 Å of the boundary. An optimiser of ours then relaxed on r²SCAN's forces the forms that might be lowest, and the forms and saddles of the lowest routes, aiming at 0.03 eV/Å, on 6 k-points and with a Gaussian smearing of 0.25 eV. Those runs had no spin. Hops in which atoms pass from site to site in a ring round the cell, or that take an antisite about half its width from the rest of the defect, were left out. Each relaxed hop was traced from end to end, in steps that move no atom by more than about 0.7 Å, so a short one may have no points but its ends and its top. No frequencies were calculated. Each energy is a single point on 35 k-points, with a search for lower electronic states, extrapolated from a smearing of 0.15 eV. There the program solves a few k-points and interpolates to the rest, and the search's trials take a coarser mesh. The other methods are such single points on r²SCAN's deciding structures, on 35 k-points, scaled to their own volume of NiAl: PBEsol (480 eV, lengths × 0.9993) and RPBE (480 eV, lengths × 1.0186). Lengths, charges and moments are r²SCAN's. A route is a chain of hops that carries H on without end, at least partly along the named direction, and its migration barrier is its highest point over that defect's lowest form. Each migration barrier counts from the lowest state in its own cell, so where the boundary binds the mover it can have a higher one than the crystal and still carry more.", "known_errors": "In random cases without a gap, a second search, twice as hard and on another potential, changed the easiest direction's value by 0.03 eV on average (2% of the mean value), and by over 0.1 eV in 4 of 32, and the other direction's by 0.02 eV on average (1% of the mean value), and by over 0.1 eV in 3 of 32. In tests, mostly of metals' grain boundaries, a new search in a cell of about twice the area changed the easiest direction's value by 0.15 eV on average (8% of the mean value), and by over 0.1 eV in 7 of 12, and the other direction's by 0.13 eV on average (6% of the mean value), and by over 0.1 eV in 3 of 11. One ordered boundary or interface at 0 K isn't a real one, which is more disordered and has many routes.", "lab_check": "Too few measurements could be compared to pass or fail our migration barriers in conducting compounds. The mean error of r²SCAN was 1.56 eV for 3 loosely measured activation energies of guests in films of TiN (205% of their size, with all of ours too high). Such measurements disagree widely, and a film may have open gaps between its grains.", "clean_boundary": {"method": "r²SCAN", "crystal": "CsCl type", "sigma": 3, "disorientation_deg": 60.0, "energy_J_m2": 0.834, "excess_volume_A": 0.34, "roomiest_hole_radius_A": 1.94, "roomiest_hole_radius_in_the_bulk_A": 1.6, "repeat_in_coincidence_cells": 1, "found_by": "A search of 665 trials on interatomic potentials, ranked by the learned PET-MAD, varied the grains' slide, the boundary's number of atoms and its repeat, at the crystal's composition. r²SCAN relaxed the lowest candidates, and this is the lowest of those that ended soundly, or the simplest that ties with it."}, "in_the_perfect_crystal": [{"defect": "H as an interstitial", "searched": {"PET-MAD": {"starts": 19, "forms": 1, "paths": 5}, "r²SCAN": {"forms": 1, "paths": 1}}, "forms": [{"form": "A", "H": {"neighbours_A": {"Ni": [1.57, 1.57]}, "next_atom_beyond_those_A": 2.06, "Voronoi_volume_A3": 6.7, "Bader_charge_e": -0.65}, "over_the_lowest_form_eV": {"r²SCAN": 0.0}}], "main_hops": [{"hop": 1, "between_forms": ["A", "A"], "atoms_that_move_A": [["H", 2.03]], "H_at_the_top": {"neighbours_A": {"Ni": [1.52, 2.02, 2.02], "Al": [1.74, 1.74]}, "next_atom_beyond_those_A": 2.59, "Voronoi_volume_A3": 6.8}, "top_over_its_two_ends_eV": {"r²SCAN": [0.55, 0.55]}, "top_over_the_lowest_form_eV": {"r²SCAN": 0.55}}], "lowest_route_in_any_direction": {"hops_in_a_repeat": 2, "repeat_A": 2.86, "highest_hop": 1, "migration_barrier_eV": {"r²SCAN": 0.55, "PBEsol": 0.56, "RPBE": 0.5}}}], "at_the_boundary": [{"defect": "H as an interstitial", "searched": {"PET-MAD": {"starts": 39, "forms": 5, "paths": 125}, "r²SCAN": {"forms": 2, "paths": 3, "further_tops_looked_at": 6}}, "forms": [{"form": "A", "H": {"height_A": 0.0, "neighbours_A": {"Ni": [1.59, 1.59]}, "next_atom_beyond_those_A": 2.12, "Voronoi_volume_A3": 8.1, "Bader_charge_e": -0.55}, "over_the_lowest_form_eV": {"r²SCAN": 0.0}}, {"form": "B", "H": {"height_A": 1.33, "neighbours_A": {"Ni": [1.55, 1.61], "Al": [1.84, 1.85]}, "next_atom_beyond_those_A": 2.45, "Voronoi_volume_A3": 7.5, "Bader_charge_e": -0.69}, "over_the_lowest_form_eV": {"r²SCAN": 0.66}}], "main_hops": [{"hop": 1, "between_forms": ["A", "B"], "atoms_that_move_A": [["H", 2.03]], "H_at_the_top": {"height_A": 0.91, "neighbours_A": {"Ni": [1.5, 2.04], "Al": [1.79, 1.8]}, "next_atom_beyond_those_A": 2.51, "Voronoi_volume_A3": 8.3, "Bader_charge_e": -0.69}, "top_over_its_two_ends_eV": {"r²SCAN": [0.75, 0.09]}, "top_over_the_lowest_form_eV": {"r²SCAN": 0.75}}, {"hop": 2, "between_forms": ["A", "B"], "atoms_that_move_A": [["H", 1.69]], "H_at_the_top": {"height_A": 0.91, "neighbours_A": {"Ni": [1.51, 2.03], "Al": [1.79, 1.8]}, "next_atom_beyond_those_A": 2.51, "Voronoi_volume_A3": 8.3, "Bader_charge_e": -0.69}, "top_over_its_two_ends_eV": {"r²SCAN": [0.76, 0.09]}, "top_over_the_lowest_form_eV": {"r²SCAN": 0.76}}, {"hop": 3, "between_forms": ["B", "B"], "atoms_that_move_A": [["H", 1.73]], "H_at_the_top": {"height_A": 1.27, "neighbours_A": {"Ni": [1.61, 1.97, 1.97], "Al": [1.74, 1.81]}, "next_atom_beyond_those_A": 2.94, "Voronoi_volume_A3": 7.6, "Bader_charge_e": -0.72}, "top_over_its_two_ends_eV": {"r²SCAN": [0.18, 0.18]}, "top_over_the_lowest_form_eV": {"r²SCAN": 0.84}}], "lowest_route_along_[1-10]": {"hops_in_a_repeat": 3, "repeat_A": {"[1-10]": 4.05, "[11-2]": 0.0}, "highest_hop": 3, "migration_barrier_eV": {"r²SCAN": 0.84, "PBEsol": 0.83, "RPBE": 0.77}}, "lowest_route_along_[11-2]": {"hops_in_a_repeat": 3, "repeat_A": {"[1-10]": 2.02, "[11-2]": 3.51}, "highest_hop": 3, "migration_barrier_eV": {"r²SCAN": 0.84, "PBEsol": 0.83, "RPBE": 0.77}}}], "result": {"in the perfect crystal": {"migration_barrier_eV": {"r²SCAN": 0.55, "PBEsol": 0.56, "RPBE": 0.5}}, "along [1-10]": {"migration_barrier_eV": {"r²SCAN": 0.84, "PBEsol": 0.83, "RPBE": 0.77}}, "along [11-2]": {"migration_barrier_eV": {"r²SCAN": 0.84, "PBEsol": 0.83, "RPBE": 0.77}}, "segregation_energy_eV_negative_if_bound": {"r²SCAN": -0.66, "PBEsol": -0.61, "RPBE": -0.6}, "easiest_top_over_the_lowest_state_in_the_perfect_crystal_eV": {"r²SCAN": 0.18, "PBEsol": 0.21, "RPBE": 0.17}, "easiest_direction_less_the_perfect_crystal_eV": {"r²SCAN": 0.29, "PBEsol": 0.27, "RPBE": 0.27}, "agreement": "The methods agree on the sign. In r²SCAN, PBEsol and RPBE the migration barrier is higher along the boundary. They span 0.02 eV, or 7% of the largest.", "with_the_segregation_energy_counted": {"about": "That difference plus the segregation energy is the change in the activation energy of the flux that this defect carries, while it's dilute and in equilibrium with the perfect crystal. A strongly bound one soon fills its sites, and then gains less. Another defect may carry more.", "easiest_direction_less_the_perfect_crystal_eV": {"r²SCAN": -0.38, "PBEsol": -0.35, "RPBE": -0.33}, "agreement": "The methods agree on the sign. In r²SCAN, PBEsol and RPBE that flux has a lower activation energy along the boundary. They span 0.05 eV, or 13% of the largest."}, "log10_rates": {"about": "The common logarithm of (kT/h) exp(−E/kT), per second, with that migration barrier as E. The prefactor is assumed, and entropies and correlation are left out, so it may be off by a few powers of ten. It's for a defect that is already there.", "at_100_C": {"easiest direction": {"r²SCAN": 1.5, "PBEsol": 1.7, "RPBE": 2.5, "spread": 1.0}, "perfect crystal": {"r²SCAN": 5.5, "PBEsol": 5.3, "RPBE": 6.1, "spread": 0.8}}, "at_400_C": {"easiest direction": {"r²SCAN": 6.9, "PBEsol": 6.9, "RPBE": 7.4, "spread": 0.5}, "perfect crystal": {"r²SCAN": 9.0, "PBEsol": 9.0, "RPBE": 9.4, "spread": 0.4}}}}, "structures": {"of": "H as an interstitial, at the boundary, relaxed in r²SCAN", "cell_A": [[8.0999, 0.0, 0.0], [4.05, 7.0148, 0.0], [0.0, 0.0, 27.1272]], "boundary_at_z_A": 13.56, "symbols": "Al Ni Al Al Ni Al Ni Al Al Ni Al Ni Al Al Ni Al Ni Al Al Ni Ni Al Ni Al Ni Al Ni Al Ni Al Ni Al Ni Al Ni Al Ni Al Ni Al Ni Al Ni Al Ni Al Ni Ni Al Ni Al Ni Al Ni Al Ni Al Ni Al Ni Al Ni Al Ni Al Ni Al Ni Al Ni Al Ni Al Ni Ni Al Ni Al Ni Al Ni Al Ni Al Ni Al Ni Al Ni Al Ni Al Ni Al Ni Al Ni Al Ni Al Ni Ni Al Ni Al Ni Al Ni Al Ni Al Ni Al Ni Al Ni Al Ni Al Ni Al Ni Al Ni Al Ni Al Ni H", "lowest_form_A": [[1.01, 0.58, 0.0], [5.06, 2.92, 1.18], [3.04, 1.75, 1.76], [3.04, 1.75, 25.37], [5.06, 2.92, 25.95], [3.04, 4.09, 0.0], [7.09, 6.43, 1.18], [5.06, 5.26, 1.76], [5.06, 5.26, 25.37], [7.09, 6.43, 25.95], [5.06, 0.58, 0.0], [9.11, 2.92, 1.18], [7.09, 1.75, 1.76], [7.09, 1.75, 25.37], [9.11, 2.92, 25.95], [7.09, 4.09, 0.0], [11.14, 6.43, 1.18], [9.11, 5.26, 1.76], [9.11, 5.26, 25.37], [11.14, 6.43, 25.95], [1.01, 0.58, 2.58], [5.06, 2.92, 3.52], [3.04, 1.76, 4.28], [1.01, 0.59, 5.11], [5.07, 2.93, 5.97], [3.04, 1.76, 6.76], [1.01, 0.59, 7.58], [5.07, 2.93, 8.44], [3.04, 1.75, 9.23], [1.01, 0.59, 10.03], [5.07, 2.94, 10.98], [3.04, 1.75, 11.72], [1.03, 0.61, 12.38], [5.16, 2.91, 13.56], [1.03, 0.61, 14.75], [3.04, 1.75, 15.41], [5.07, 2.94, 16.15], [1.01, 0.59, 17.1], [3.04, 1.75, 17.9], [5.07, 2.93, 18.69], [1.01, 0.59, 19.55], [3.04, 1.76, 20.36], [5.07, 2.93, 21.16], [1.01, 0.59, 22.02], [3.04, 1.76, 22.84], [5.06, 2.92, 23.61], [1.01, 0.58, 24.55], [3.04, 4.09, 2.58], [7.09, 6.43, 3.52], [5.06, 5.26, 4.28], [3.04, 4.09, 5.11], [7.09, 6.43, 5.97], [5.07, 5.26, 6.77], [3.04, 4.09, 7.57], [7.09, 6.43, 8.44], [5.07, 5.26, 9.26], [3.04, 4.09, 10.02], [7.09, 6.43, 10.97], [5.08, 5.28, 11.8], [3.04, 4.11, 12.35], [7.09, 6.46, 13.56], [3.05, 4.11, 14.78], [5.08, 5.28, 15.34], [7.1, 6.43, 16.16], [3.04, 4.09, 17.11], [5.07, 5.26, 17.87], [7.09, 6.43, 18.69], [3.04, 4.09, 19.55], [5.07, 5.26, 20.36], [7.09, 6.43, 21.16], [3.04, 4.09, 22.02], [5.06, 5.26, 22.84], [7.09, 6.43, 23.61], [3.04, 4.09, 24.55], [5.06, 0.58, 2.58], [9.11, 2.92, 3.52], [7.09, 1.76, 4.28], [5.07, 0.59, 5.11], [9.11, 2.93, 5.97], [7.09, 1.76, 6.77], [5.07, 0.59, 7.58], [9.11, 2.93, 8.44], [7.09, 1.76, 9.25], [5.07, 0.59, 10.03], [9.12, 2.94, 10.98], [7.09, 1.75, 11.76], [5.06, 0.61, 12.38], [9.03, 2.91, 13.56], [5.06, 0.61, 14.75], [7.1, 1.75, 15.37], [9.12, 2.94, 16.15], [5.07, 0.59, 17.1], [7.09, 1.76, 17.88], [9.12, 2.93, 18.69], [5.07, 0.59, 19.55], [7.09, 1.76, 20.36], [9.11, 2.93, 21.16], [5.07, 0.59, 22.02], [7.09, 1.76, 22.84], [9.11, 2.92, 23.61], [5.06, 0.58, 24.55], [7.09, 4.09, 2.58], [11.14, 6.43, 3.52], [9.11, 5.26, 4.28], [7.09, 4.09, 5.11], [11.14, 6.43, 5.97], [9.12, 5.26, 6.77], [7.09, 4.09, 7.57], [11.14, 6.43, 8.44], [9.11, 5.26, 9.26], [7.09, 4.1, 10.03], [11.14, 6.42, 10.99], [9.11, 5.28, 11.79], [7.09, 4.1, 12.38], [11.14, 6.46, 13.56], [7.1, 4.1, 14.75], [9.11, 5.28, 15.34], [11.15, 6.42, 16.14], [7.09, 4.1, 17.1], [9.11, 5.26, 17.87], [11.14, 6.43, 18.68], [7.09, 4.09, 19.55], [9.12, 5.26, 20.35], [11.14, 6.43, 21.16], [7.09, 4.09, 22.02], [9.11, 5.26, 22.84], [11.14, 6.43, 23.61], [7.09, 4.09, 24.55], [3.04, 3.08, 13.57]], "top_of_the_easiest_route_A": [[1.01, 0.58, 0.0], [5.06, 2.92, 1.18], [3.04, 1.75, 1.76], [3.04, 1.75, 25.37], [5.06, 2.92, 25.95], [3.04, 4.09, 0.0], [7.09, 6.43, 1.18], [5.06, 5.26, 1.76], [5.06, 5.26, 25.37], [7.09, 6.43, 25.95], [5.06, 0.58, 0.0], [9.11, 2.92, 1.18], [7.09, 1.75, 1.76], [7.09, 1.75, 25.37], [9.11, 2.92, 25.95], [7.09, 4.09, 0.0], [11.14, 6.43, 1.18], [9.11, 5.26, 1.76], [9.11, 5.26, 25.37], [11.14, 6.43, 25.95], [1.01, 0.59, 2.58], [5.06, 2.94, 3.52], [3.04, 1.77, 4.28], [1.01, 0.6, 5.11], [5.07, 2.95, 5.98], [3.04, 1.78, 6.77], [1.01, 0.62, 7.58], [5.07, 2.96, 8.44], [3.03, 1.8, 9.26], [1.02, 0.62, 10.03], [5.07, 2.96, 10.99], [3.04, 1.78, 11.8], [1.02, 0.59, 12.39], [5.07, 2.92, 13.57], [1.02, 0.51, 14.77], [3.05, 1.7, 15.36], [5.07, 2.89, 16.16], [1.02, 0.54, 17.11], [3.04, 1.72, 17.88], [5.06, 2.89, 18.69], [1.01, 0.55, 19.56], [3.04, 1.73, 20.36], [5.07, 2.9, 21.16], [1.01, 0.57, 22.02], [3.04, 1.74, 22.84], [5.06, 2.91, 23.61], [1.01, 0.58, 24.55], [3.04, 4.1, 2.58], [7.09, 6.44, 3.52], [5.06, 5.28, 4.29], [3.04, 4.11, 5.11], [7.08, 6.46, 5.97], [5.06, 5.29, 6.78], [3.04, 4.12, 7.58], [7.08, 6.47, 8.44], [5.07, 5.29, 9.28], [3.05, 4.13, 10.02], [7.06, 6.47, 10.97], [5.07, 5.26, 11.83], [2.96, 4.13, 12.38], [7.1, 6.42, 13.57], [3.05, 4.03, 14.76], [5.07, 5.21, 15.34], [7.1, 6.38, 16.16], [3.04, 4.06, 17.1], [5.07, 5.22, 17.87], [7.09, 6.4, 18.69], [3.04, 4.07, 19.55], [5.06, 5.24, 20.36], [7.09, 6.41, 21.16], [3.04, 4.08, 22.02], [5.06, 5.25, 22.84], [7.09, 6.42, 23.61], [3.04, 4.09, 24.55], [5.06, 0.59, 2.58], [9.11, 2.93, 3.52], [7.09, 1.77, 4.28], [5.06, 0.6, 5.11], [9.11, 2.95, 5.96], [7.09, 1.78, 6.77], [5.06, 0.62, 7.57], [9.12, 2.96, 8.43], [7.1, 1.8, 9.26], [5.07, 0.64, 10.02], [9.12, 2.95, 10.96], [7.1, 1.77, 11.8], [5.07, 0.66, 12.38], [9.12, 2.75, 13.73], [5.07, 0.54, 14.75], [7.08, 1.7, 15.36], [9.12, 2.88, 16.2], [5.07, 0.55, 17.1], [7.09, 1.72, 17.88], [9.11, 2.89, 18.7], [5.06, 0.56, 19.55], [7.09, 1.73, 20.36], [9.11, 2.9, 21.16], [5.06, 0.57, 22.02], [7.09, 1.74, 22.84], [9.11, 2.91, 23.61], [5.06, 0.58, 24.55], [7.09, 4.1, 2.58], [11.14, 6.44, 3.52], [9.11, 5.28, 4.28], [7.09, 4.11, 5.11], [11.14, 6.46, 5.97], [9.11, 5.29, 6.75], [7.09, 4.13, 7.58], [11.15, 6.47, 8.44], [9.12, 5.31, 9.2], [7.09, 4.13, 10.02], [11.18, 6.47, 10.97], [9.12, 5.47, 11.64], [7.17, 4.13, 12.38], [11.13, 6.42, 13.57], [7.09, 4.03, 14.76], [9.12, 5.21, 15.32], [11.14, 6.38, 16.15], [7.09, 4.06, 17.1], [9.11, 5.22, 17.85], [11.14, 6.4, 18.69], [7.09, 4.07, 19.55], [9.11, 5.24, 20.35], [11.14, 6.41, 21.16], [7.09, 4.08, 22.02], [9.11, 5.25, 22.84], [11.14, 6.42, 23.61], [7.09, 4.09, 24.55], [1.02, 3.85, 12.29]]}, "run_times": ["search for forms and paths on the learned potential PET-MAD (129 atoms): 1,398 s on 16 vCPUs (Intel Xeon).", "r²SCAN relaxations of forms, paths and saddles in the DFT code, 9 runs (129 atoms): 125 to 583 s each on 8 vCPUs (AMD EPYC, Intel Xeon).", "search for forms and paths on the learned potential PET-MAD, 7 runs (129 atoms): 2 to 420 s each on 8 vCPUs (AMD EPYC, Intel Xeon).", "r²SCAN single point, with a search for lower electronic states, in the DFT code, 6 runs (129 atoms): 51 to 64 s each on one H100.", "PBEsol stresses of the perfect crystal, for its lattice, in the DFT code (2 atoms): 5 s on 16 vCPUs (AMD EPYC).", "PBEsol single point, with a search for lower electronic states, in the DFT code, 2 runs (129 atoms): 22 to 36 s each on one H100.", "RPBE stresses of the perfect crystal, for its lattice, in the DFT code (2 atoms): 7 s on 16 vCPUs (AMD EPYC).", "RPBE single point, with a search for lower electronic states, in the DFT code, 2 runs (129 atoms): 21 to 32 s each on one H100.", "r²SCAN single point, with a search for lower electronic states, in the DFT code, 2 runs (128 to 129 atoms): 327 to 1,462 s each on 16 vCPUs (Intel Xeon).", "PBEsol single point, with a search for lower electronic states, in the DFT code, 3 runs (128 to 129 atoms): 96 to 414 s each on 16 vCPUs (Intel Xeon).", "RPBE single point, with a search for lower electronic states, in the DFT code, 3 runs (128 to 129 atoms): 78 to 675 s each on 16 vCPUs (AMD EPYC, Intel Xeon).", "r²SCAN single point, with a search for lower electronic states, in the DFT code (128 atoms): 31 s on one H200.", "PBEsol single point, with a search for lower electronic states, in the DFT code (128 atoms): 17 s on one H200.", "RPBE single point, with a search for lower electronic states, in the DFT code (128 atoms): 22 s on one H200."]}